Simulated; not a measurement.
{"formula": "SrCa2B18", "space_group": "P4/mmm", "property": "orbital make-up of the electronic states", "method": {"name": "r²SCAN, with Löwdin's projections of the states", "program": "our DFT code", "known_error": "In our tests on 61 crystals, our DFT code and VASP agreed within 0.05 eV on a centre and 1 point on a share nine times in ten, but another choice of orbitals often changes a share by 10 to 60% of itself, and typically moves a centre by 0.1 eV, or by 0.3 for an early metal's d and 0.7 for a metal's p."}, "notes": ["Our DFT code projects the states on free atoms' orbitals, made orthogonal by Löwdin's method, and our own script averages over energy, so counts and shares are approximate.", "A shell's centre is the mean energy of the middle 80% of its filled states, over all its element's atoms, and its marks are the means around their 10% and 90% points. Its count includes its share of the bonds, so a formally empty shell has one too.", "Energies are from the Fermi level, and states are counted down to −17 eV. A shell may have gaps between its marks, so its centre is a mean and needn't be a level. Weight in a distant band can pull a mark far out, and the centre too.", "Densities of states are of both spins, and are converged to about 5%, except beside narrow peaks and in dips. Those at the Fermi level are averaged over about 0.1 eV, so beside a steep edge they take in its tail.", "The rest of the states lies in shells that aren't named, such as most elements' outer s, or in no orbital, as between the atoms. Most metals' empty p shells aren't projected on, so their neighbours' counts and shares take in part of that weight.", "The empty d shells of Sr and Ca are projected on for the shares, and not for the counts.", "The d shells of Sr and Ca are wide enough to take in part of the neighbours' states, so their weight at the Fermi level can be too high."], "caution": "The crystal's structure or ground state is in some doubt; see the notes after the results.", "structure": {"cell": {"a": 4.155, "c": 12.463}, "sites": [["Sr", "1a", 0, 0, 0], ["Ca", "2g", 0, 0, 0.3341], ["B", "2h", 0.5, 0.5, 0.0684], ["B", "2h", 0.5, 0.5, 0.267], ["B", "2h", 0.5, 0.5, 0.4011], ["B", "4o", 0.2022, 0.5, 0.5], ["B", "8t", 0.2025, 0.5, 0.1683]], "relaxed_in": "r²SCAN", "starting_structure": "a guess, made by putting other elements into another crystal's structure, and relaxing or resizing it with learned potentials"}, "values": {"filled_shells": {"B 2p": {"electrons_per_atom": 2.5, "centre_eV": -4.53, "lower_mark_eV": -10.6, "upper_mark_eV": -1.5}}, "states_at_the_fermi_level_per_eV_per_atom": 0.013, "mean_states_per_eV_per_atom_in_ranges_from_the_fermi_level": {"−1.5 to 0 eV": 0.13, "−0.3 to 0 eV": 0.024, "0 to 0.3 eV": 0.012, "0 to 1.5 eV": 0.039}, "shares_at_the_fermi_level_percent": {"B 2p": 76, "Ca 3d": 15, "Sr 4d": 8, "the rest": 1}, "states_at_the_fermi_level_per_eV_per_atom_of_its_element": {"Sr 4d": 0.022, "Ca 3d": 0.021, "B 2p": 0.011}}, "ground_state": {"method": "r²SCAN", "program": "our DFT code", "energy_above_hull_meV_per_atom": 0, "magnetic_order": "none"}, "notes_on_the_results": {"notes": ["Within 1.5 eV of the Fermi level the density of states, per eV and atom and averaged over about 0.1 eV, is highest (0.38) at the lower end of that range. Within 1.5 eV of the Fermi level it is lowest (0.006) at +0.05 eV.", "The remaining notes are on the crystal's structure and ground state.", "The ground state's bands, in r²SCAN, touch or overlap only slightly, and that functional can close a real gap."]}, "run_times": {"this_property": ["Our DFT code, r²SCAN single point with density of states, 2 runs (21 atoms, 243 k-points, 1,536-point k-mesh for the density of states): 16 to 20 s each on 16 vCPUs (AMD EPYC).", "Of these, the runs added for the analysis of the shells (methods run: r²SCAN) used 4.3 vCPU-minutes.", "Of these, the runs added for the analysis of the Fermi level (methods run: r²SCAN) used 5.3 vCPU-minutes.", "A calculation may also rest on runs that weren't added for it."]}}